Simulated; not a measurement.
{"formula": "Ba2(BO3)Cl", "space_group": "P-3m1", "property": "Bader charges", "method": {"name": "r²SCAN, with Bader's analysis of the density", "program": "our DFT code", "known_error": "In our tests on over 100 crystals, our DFT code's and VASP's mean charges of an element differed by 0.01 e in the median, and by about 0.3 e at most, in perchlorates, where our DFT code's match a calculation with all the electrons."}, "notes": ["A Bader charge is not an oxidation state: in a salt it's usually smaller, and in an alloy it also counts how the atoms share the space.", "Our own script averages the atoms' charges, and gives any maximum of the density on a bond between two like atoms of a non-metal or metalloid to those atoms.", "The remaining notes are on the crystal's structure and ground state.", "The gap in r²SCAN is typically 20 to 30% too narrow, by our tests."], "structure": {"cell": {"a": 5.496, "c": 10.723}, "sites": [["Ba", "2d", "1/3", "2/3", 0.0764], ["Ba", "2d", "1/3", "2/3", 0.6907], ["B", "2c", 0, 0, 0.1374], ["O", "6i", 0.1455, 0.8545, 0.8629], ["Cl", "2d", "1/3", "2/3", 0.3854]], "relaxed_in": "r²SCAN", "starting_structure": "a guess, made by putting other elements into another crystal's structure, and relaxing or resizing it with learned potentials"}, "values": {"mean_charges_e": {"Ba": 1.61, "B": 2.39, "O": -1.59, "Cl": -0.84}, "mean_basin_volumes_Å3": {"Ba": 24.5, "B": 1.7, "O": 15.5, "Cl": 35.3}}, "ground_state": {"method": "r²SCAN", "program": "our DFT code", "energy_above_hull_meV_per_atom": 0, "magnetic_order": "none"}, "notes_on_the_results": {"notes": ["The basins leave out 5% of the cell, where the density is under 0.001 electrons per bohr³."]}, "run_times": {"this_property": ["Our DFT code, r²SCAN single point with Bader charges (14 atoms, 196 k-points): 37 s on 4 vCPUs (Intel Xeon)."]}}